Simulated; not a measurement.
{"material": "Pnnm Pd₂B(010) on Amm2 BaTiO₃(010)", "family": "metals on semiconductors and insulators", "design": {"substrate": "BaTiO3 Amm2", "film": "Pd2B", "fit": 1}, "method": "One abrupt interface between two stoichiometric slabs in vacuum, at 0 K, with the film strained to the substrate. Indices are on the axes of each space group's standard setting. Each crystal was relaxed beforehand in r²SCAN+rVV10 in VASP. The learned potential PET-MAD ranked its faces and endings, and with D3 chose the arrangement, and but for magnetic metals and some other magnets set the film's thinning and inner displacements and each slab's far face, which DFT holds as they are. r²SCAN+rVV10 in our DFT code (PAW, 480 eV, dipole correction) relaxed up to 6 Å on each side of the interface, and the same atoms of each slab alone, for up to three pairs of endings. The values are those of the pair with the highest work of separation less the cost of its two cuts, which is the potential's less what the bare slabs gain in DFT. Band edges are those of the unstrained bulk crystals in HSE06, plus any spin–orbit shift from r²SCAN in VASP, lined up by the atoms' potentials in each slab's middle, and followed to the interface along any field there.", "check_against_measurements": {"summary": "The barriers were compared with published measurements on 249 pairs, whatever face was measured and with a pair's two barriers related by its measured gap, and were 0.45 eV off for electrons and 0.53 for holes (root mean square), with the largest misses on wide gaps. Their differences between two substrates under one metal beat predicting none, though for electrons only narrowly without the gaps of over 5 eV, but those between two metals on one substrate didn't: they were 0.44 eV off against 0.38, though 70% of those measured at 0.2 eV or more had the right sign. The works were compared with those of 62 pairs, mostly from liquid drops on ceramics or glass and then raised by 28% (the median by which the solid metals' calculated surface energies exceed their liquids' measured surface tensions), and were 0.76 J/m² too high on average, most of all on nitrides, SiC and diamond, and their differences were worse than predicting none (1.04 against 0.54 J/m²). The dipole is unchecked. Where two metals' barriers were calculated to differ by 0.65 eV or more, the measured difference was typically a third of that, so a ranking of metals is the calculation's, and may not hold in real contacts. The 25 electron barriers that were calculated at 0.6 eV or less, with 1.5 eV or more for holes, were 0.5 eV too low on average. About a fifth of the library was added after this comparison: most of its magnets, ordered alloys and semimetals, every crystal of over 24 atoms, and those with Pr, Nd or a noble gas. Eleven electron barriers with those metals, seven of them Cr's, were then 0.77 eV off, or 0.43 without Cr on BN, which was 2.2 eV too low. Three more were stopped unfinished.", "properties": {"electron barrier": {"bar": "missed, with an error in a change of substrate of 0.63 eV, against a bar of 0.40 and 1.31 for predicting no change", "least_change_taken_as_resolved": "0.65 eV"}, "hole barrier": {"bar": "missed, with an error in a change of substrate of 0.80 eV, against a bar of 0.40 and 1.71 for predicting no change", "least_change_taken_as_resolved": "0.8 eV"}}, "failed": {"a barrier's change between two metals on one substrate": "an error of 0.44 eV, against a bar of 0.40 and 0.38 for predicting no change", "work of separation": "an error in a change of 1.04 J/m², against a bar of 0.45 and 0.54 for predicting no change"}}, "known_limit": "Against measurements of liquid metals on crystals with a gap, this method's works of separation did worse than predicting no change. They are those of ideal, clean faces, and can be many times the measured ones, above all on diamond, SiC and nitrides.", "warnings": ["Nothing tests how far the two crystals would react in time, or whether this interface could be grown. Other faces, endings or oxygen contents can give very different values."], "caution": "Some of these results are doubtful; see the notes after them.", "substrate": {"formula": "BaTiO3", "space_group": "Amm2", "lattice_lengths_A": [3.972, 5.668, 5.683], "face": "(010)", "cells_in_the_ending": 1, "outer_planes_before_relaxing": "O, BaTiO at 1.4 Å, O₂ at 2.8 Å (the cut goes through a plane of O₂, and leaves it partly filled, with O)", "on_the_relaxed_bare_face": "each element's outermost atom lies at a depth of 0.0 Å for O, 1.1 Å for Ba and 1.2 Å for Ti", "hse06_gap_eV": 3.52, "r2scan_rvv10_gap_without_spin_orbit_coupling_eV": 2.44, "spin_orbit_coupling_included": true, "bare_ionisation_energy_eV": 6.99, "bare_electron_affinity_eV": 3.47}, "film": {"formula": "Pd2B", "space_group": "Pnnm", "lattice_lengths_A": [4.702, 5.133, 3.137], "face": "(010)", "cells_in_the_ending": 1, "outer_planes_before_relaxing": "Pd, B at 0.8 Å, Pd at 1.6 Å, Pd at 2.6 Å", "on_the_relaxed_bare_face": "each element's outermost atom lies at a depth of 0.0 Å for Pd and 0.6 Å for B", "note": "The lattice lengths are the unstrained crystal's, and the bare levels the strained film's.", "bare_work_function_eV": 4.6}, "fit": "3 cells of Pd₂B(010) on 2 of BaTiO₃(010), with [101] along [001], in 45.1 Å² and 115 atoms; the film is strained by +3.9% and −1.8% in the plane and −0.7% along its normal", "values": {"electron_barrier_eV": 0.15, "hole_barrier_eV": 3.36, "work_of_separation_J_per_m2": 1.31, "shortest_distance_across_A": 1.35, "interface_dipole_eV": 0.97}, "standard_errors": {"electron_barrier_eV": 0.2, "hole_barrier_eV": 0.2, "interface_dipole_eV": 0.2}, "definitions": {"electron_barrier_eV": "The substrate's conduction edge less the Fermi level.", "hole_barrier_eV": "The Fermi level less the substrate's valence edge.", "work_of_separation_J_per_m2": "The energy to part the interface into two relaxed slabs, with the film still strained.", "shortest_distance_across_A": "The shortest distance between an atom of the substrate and one of the film.", "interface_dipole_eV": "How far joining raises the film's levels against the substrate's, from where a common vacuum level puts them.", "standard_errors": "Rough allowances for tied endings, a field in a slab, charge in r²SCAN's bands or a semimetal's gap on the k-mesh. They aren't statistical, and leave out the method's own error."}, "search": ["the learned potential PET-MAD, with D3's dispersion, relaxed 32 placings, and has a work of separation of 1.44 J/m² for this one", "BaTiO₃ ends, before relaxing and in one cell of its face, in O, BaTiO at 1.4 Å, O₂ at 2.8 Å (the cut goes through a plane of O₂, and leaves it partly filled, with O)", "Pd₂B ends, before relaxing and in one cell of its face, in Pd, B at 0.8 Å, Pd at 1.6 Å, Pd at 2.6 Å"], "other_endings": [], "bonding": "shortest distance across 1.35 Å (B–O, the film's atom first); contacts within 1.17 times their covalent radii and 0.7 Å of both atoms' shortest: B–O 2.2 per nm² at 1.35 Å, Pd–O 4.4 per nm² at 2.29–2.37 Å, Pd–Ti 2.2 per nm² at 2.83 Å, B–Ba 2.2 per nm² at 3.26 Å, Pd–Ba 4.4 per nm² at 3.35–3.61 Å", "structure": {"cell_A": [[0.0, 5.683, 0.0], [-7.943, 0.0, 0.0], [0.0, 0.0, 46.08]], "symbols": "O Ba Ti O O O Ba Ti O O O Ba Ti O O O Ba Ti O O O Ba Ti O O O Ba Ti O O O Ba Ti O O O Ba Ti O O O Ba Ti O O O Ba Ti O O O Ba Ti O O O Ba Ti O O O Ba Ti O O O Ba Ti O O Pd B Pd Pd B Pd Pd B Pd Pd B Pd Pd B Pd Pd B Pd Pd B Pd Pd B Pd Pd B Pd Pd B Pd Pd B Pd Pd B Pd Pd B Pd Pd B Pd Pd B Pd", "substrate_atoms": 70, "positions_from_the_learned_potential_A": [[-1.99, 1.42, 6.88], [-3.97, 0.01, 7.94], [-1.98, 2.63, 8.13], [-3.98, 3.01, 8.04], [-1.99, 1.51, 9.55], [-1.99, 4.43, 9.43], [-3.97, 2.85, 10.93], [-1.98, 5.6, 10.87], [-3.97, 0.06, 10.88], [-1.99, 4.35, 12.29], [-1.99, 1.51, 12.34], [-3.97, 0.01, 13.73], [-1.99, 2.78, 13.73], [-3.97, 2.92, 13.73], [-1.99, 1.51, 15.12], [-1.99, 4.35, 15.17], [-3.97, 2.85, 16.56], [-1.99, 5.62, 16.56], [-3.97, 0.08, 16.56], [-1.99, 4.35, 17.96], [-1.99, 1.51, 18.0], [-3.97, 0.01, 19.4], [-1.99, 2.78, 19.4], [-3.97, 2.92, 19.4], [-1.98, 1.5, 20.84], [-1.98, 4.36, 20.9], [-4.0, 2.9, 22.2], [-2.04, 5.68, 22.21], [-3.91, 0.1, 22.28], [-1.95, 4.41, 23.74], [-1.95, 1.51, 23.72], [-3.99, 0.12, 25.23], [-2.05, 2.88, 24.9], [-3.9, 3.02, 25.02], [-1.94, 1.85, 26.54], [-5.96, 1.42, 6.88], [-7.94, 0.01, 7.94], [-5.95, 2.63, 8.13], [-0.0, 3.01, 8.04], [-5.96, 1.51, 9.55], [-5.96, 4.43, 9.43], [-7.94, 2.85, 10.93], [-5.95, 5.6, 10.87], [-0.0, 0.06, 10.88], [-5.96, 4.35, 12.29], [-5.96, 1.51, 12.34], [0.0, 0.01, 13.73], [-5.96, 2.78, 13.73], [0.0, 2.92, 13.73], [-5.96, 1.51, 15.12], [-5.96, 4.35, 15.17], [0.0, 2.85, 16.56], [-5.96, 5.62, 16.56], [0.0, 0.08, 16.56], [-5.96, 4.35, 17.96], [-5.96, 1.51, 18.0], [0.0, 0.01, 19.4], [-5.96, 2.78, 19.4], [0.0, 2.92, 19.4], [-5.95, 1.51, 20.8], [-5.95, 4.36, 20.91], [-0.01, 2.89, 22.18], [-6.01, 5.67, 22.26], [-7.91, 0.09, 22.29], [-5.92, 4.48, 23.75], [-5.95, 1.57, 23.59], [-7.93, 0.04, 25.17], [-6.05, 2.79, 24.96], [-7.9, 3.04, 25.02], [-5.91, 1.56, 26.28], [-6.27, 5.1, 39.2], [-6.94, 3.24, 38.57], [-7.6, 1.36, 37.79], [-4.96, 0.42, 36.78], [-6.95, 0.41, 36.02], [-6.27, 2.26, 35.22], [-6.27, 5.11, 34.28], [-6.94, 3.24, 33.48], [-7.62, 1.37, 32.72], [-4.98, 0.41, 31.75], [-7.0, 0.47, 30.94], [-6.24, 2.35, 30.29], [-6.2, 5.09, 29.31], [-7.02, 3.34, 28.54], [-7.44, 1.4, 27.94], [-0.97, 3.21, 39.2], [-1.64, 1.34, 38.57], [-2.3, 5.15, 37.79], [-7.61, 4.21, 36.78], [-1.65, 4.2, 36.02], [-0.97, 0.37, 35.22], [-0.97, 3.21, 34.28], [-1.65, 1.35, 33.48], [-2.32, 5.17, 32.7], [-7.65, 4.27, 31.79], [-1.67, 4.22, 30.94], [-0.97, 0.35, 30.1], [-1.0, 3.1, 29.29], [-1.72, 1.43, 27.81], [-2.29, 4.98, 27.88], [-3.62, 1.31, 39.2], [-4.29, 5.13, 38.57], [-4.95, 3.25, 37.79], [-2.31, 2.31, 36.78], [-4.3, 2.3, 36.02], [-3.62, 4.16, 35.22], [-3.62, 1.32, 34.28], [-4.29, 5.14, 33.48], [-4.95, 3.26, 32.72], [-2.3, 2.31, 31.75], [-4.24, 2.22, 30.95], [-3.66, 4.12, 30.22], [-3.65, 1.28, 29.13], [-4.28, 5.03, 28.4], [-5.18, 3.37, 27.54]], "relaxed_positions_A": [[-1.99, 1.42, 6.88], [-3.97, 0.01, 7.94], [-1.98, 2.63, 8.13], [-3.98, 3.01, 8.04], [-1.99, 1.51, 9.55], [-1.99, 4.43, 9.43], [-3.97, 2.85, 10.93], [-1.98, 5.6, 10.87], [-3.97, 0.06, 10.88], [-1.99, 4.35, 12.29], [-1.99, 1.51, 12.34], [-3.97, 0.01, 13.73], [-1.99, 2.78, 13.73], [-3.97, 2.92, 13.73], [-1.99, 1.51, 15.12], [-1.99, 4.35, 15.17], [-3.97, 2.85, 16.56], [-1.99, 5.62, 16.56], [-3.97, 0.08, 16.56], [-1.99, 4.35, 17.96], [-1.99, 1.51, 18.0], [-3.97, 0.01, 19.4], [-1.99, 2.78, 19.4], [-3.97, 2.92, 19.4], [-1.98, 1.5, 20.82], [-1.99, 4.35, 20.88], [-4.01, 2.91, 22.21], [-2.05, 5.69, 22.21], [-3.94, 0.11, 22.26], [-1.99, 4.43, 23.73], [-1.98, 1.54, 23.7], [-4.01, 0.13, 25.25], [-2.06, 2.89, 24.91], [-3.94, 3.02, 25.01], [-1.97, 1.85, 26.52], [-5.96, 1.42, 6.88], [-7.94, 0.01, 7.94], [-5.95, 2.63, 8.13], [-0.0, 3.01, 8.04], [-5.96, 1.51, 9.55], [-5.96, 4.43, 9.43], [-7.94, 2.85, 10.93], [-5.95, 5.6, 10.87], [-0.0, 0.06, 10.88], [-5.96, 4.35, 12.29], [-5.96, 1.51, 12.34], [0.0, 0.01, 13.73], [-5.96, 2.78, 13.73], [0.0, 2.92, 13.73], [-5.96, 1.51, 15.12], [-5.96, 4.35, 15.17], [0.0, 2.85, 16.56], [-5.96, 5.62, 16.56], [0.0, 0.08, 16.56], [-5.96, 4.35, 17.96], [-5.96, 1.51, 18.0], [0.0, 0.01, 19.4], [-5.96, 2.78, 19.4], [0.0, 2.92, 19.4], [-5.96, 1.52, 20.79], [-5.96, 4.37, 20.89], [-0.02, 2.9, 22.2], [-6.01, 5.68, 22.26], [-7.93, 0.1, 22.27], [-5.94, 4.51, 23.75], [-5.96, 1.59, 23.57], [-7.97, 0.07, 25.13], [-6.05, 2.79, 24.97], [-7.93, 3.06, 25.0], [-5.96, 1.52, 26.24], [-6.22, 5.05, 39.2], [-6.89, 3.18, 38.57], [-7.55, 1.3, 37.79], [-4.91, 0.36, 36.79], [-6.9, 0.35, 36.03], [-6.22, 2.21, 35.22], [-6.22, 5.05, 34.28], [-6.89, 3.19, 33.48], [-7.57, 1.33, 32.7], [-4.91, 0.36, 31.74], [-6.9, 0.38, 30.95], [-6.18, 2.26, 30.25], [-6.14, 5.02, 29.27], [-6.96, 3.26, 28.52], [-7.46, 1.3, 27.96], [-0.92, 3.15, 39.2], [-1.6, 1.29, 38.57], [-2.26, 5.09, 37.79], [-7.56, 4.15, 36.79], [-1.61, 4.14, 36.03], [-0.92, 0.31, 35.22], [-0.92, 3.16, 34.28], [-1.6, 1.29, 33.48], [-2.26, 5.11, 32.71], [-7.57, 4.19, 31.76], [-1.61, 4.18, 30.95], [-0.89, 0.3, 30.13], [-0.94, 3.05, 29.31], [-1.7, 1.44, 27.78], [-2.17, 4.97, 27.92], [-3.57, 1.26, 39.2], [-4.24, 5.08, 38.57], [-4.91, 3.2, 37.79], [-2.27, 2.26, 36.79], [-4.25, 2.24, 36.03], [-3.57, 4.1, 35.22], [-3.57, 1.26, 34.28], [-4.25, 5.08, 33.48], [-4.9, 3.2, 32.72], [-2.24, 2.26, 31.74], [-4.2, 2.19, 30.94], [-3.6, 4.08, 30.22], [-3.56, 1.23, 29.15], [-4.2, 4.98, 28.4], [-5.08, 3.26, 27.59]], "largest_force_eV_per_A": 0.042}, "notes_on_the_results": {"warnings": ["BaTiO₃'s bare levels, and so the dipole, are those of its partly filled plane, and may be far from a real surface's. So may the line-up, where the crystals hardly bond.", "The Fermi level has reached r²SCAN's own conduction band, whose carriers hold it back, so the barriers are less sure. The edges are read just behind the relaxed atoms."]}, "run_times": ["structure search with the learned potential PET-MAD and D3 (115 atoms): 198 s on 16 vCPUs (AMD EPYC).", "r²SCAN+rVV10 potentials and edges of a bulk crystal in our DFT code (5 atoms): 17 s on 16 vCPUs (Intel Xeon).", "HSE06 band edges of a bulk crystal in our DFT code (5 atoms): 19 s on 16 vCPUs (Intel Xeon).", "r²SCAN+rVV10 relaxation of a slab in our DFT code, 3 runs (45 to 115 atoms): 53 to 302 s each on 16 vCPUs (AMD EPYC).", "r²SCAN+rVV10 single point of a slab in our DFT code, 3 runs (45 to 115 atoms): 27 to 238 s each on 16 vCPUs (AMD EPYC)."]}